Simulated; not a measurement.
{"material": "Im-3m Nb(100) on Fm-3m GeTe(100)", "family": "metals on semiconductors and insulators", "design": {"substrate": "GeTe Fm-3m", "film": "Nb", "fit": 1}, "method": "One abrupt interface between two stoichiometric slabs in vacuum, at 0 K, with the film strained to the substrate. Indices are on the axes of each space group's standard setting. Each crystal was relaxed beforehand in r²SCAN+rVV10 in VASP. The learned potential PET-MAD ranked its faces and endings, and with D3 chose the arrangement, and but for magnetic metals and some other magnets set the film's thinning and inner displacements and each slab's far face, which DFT holds as they are. r²SCAN+rVV10 in our DFT code (PAW, 480 eV, dipole correction) relaxed up to 6 Å on each side of the interface, and the same atoms of each slab alone, for up to three pairs of endings. The values are those of the pair with the highest work of separation less the cost of its two cuts, which is the potential's less what the bare slabs gain in DFT. Band edges are those of the unstrained bulk crystals in HSE06, plus any spin–orbit shift from r²SCAN in VASP, lined up by the atoms' potentials in each slab's middle, and followed to the interface along any field there.", "check_against_measurements": {"summary": "The barriers were compared with published measurements on 249 pairs, whatever face was measured and with a pair's two barriers related by its measured gap, and were 0.45 eV off for electrons and 0.53 for holes (root mean square), with the largest misses on wide gaps. Their differences between two substrates under one metal beat predicting none, though for electrons only narrowly without the gaps of over 5 eV, but those between two metals on one substrate didn't: they were 0.44 eV off against 0.38, though 70% of those measured at 0.2 eV or more had the right sign. The works were compared with those of 62 pairs, mostly from liquid drops on ceramics or glass and then raised by 28% (the median by which the solid metals' calculated surface energies exceed their liquids' measured surface tensions), and were 0.76 J/m² too high on average, most of all on nitrides, SiC and diamond, and their differences were worse than predicting none (1.04 against 0.54 J/m²). The dipole is unchecked. Where two metals' barriers were calculated to differ by 0.65 eV or more, the measured difference was typically a third of that, so a ranking of metals is the calculation's, and may not hold in real contacts. The 25 electron barriers that were calculated at 0.6 eV or less, with 1.5 eV or more for holes, were 0.5 eV too low on average. About a fifth of the library was added after this comparison: most of its magnets, ordered alloys and semimetals, every crystal of over 24 atoms, and those with Pr, Nd or a noble gas. Eleven electron barriers with those metals, seven of them Cr's, were then 0.77 eV off, or 0.43 without Cr on BN, which was 2.2 eV too low. Three more were stopped unfinished.", "properties": {"electron barrier": {"bar": "missed, with an error in a change of substrate of 0.63 eV, against a bar of 0.40 and 1.31 for predicting no change", "least_change_taken_as_resolved": "0.65 eV"}, "hole barrier": {"bar": "missed, with an error in a change of substrate of 0.80 eV, against a bar of 0.40 and 1.71 for predicting no change", "least_change_taken_as_resolved": "0.8 eV"}}, "failed": {"a barrier's change between two metals on one substrate": "an error of 0.44 eV, against a bar of 0.40 and 0.38 for predicting no change", "work of separation": "an error in a change of 1.04 J/m², against a bar of 0.45 and 0.54 for predicting no change"}}, "known_limit": "Against measurements of liquid metals on crystals with a gap, this method's works of separation did worse than predicting no change. They are those of ideal, clean faces, and can be many times the measured ones, above all on diamond, SiC and nitrides. Our DFT code often warns that a k-mesh, which is shifted off Γ, lacks the crystal's symmetry. For 107 bulk crystals with that warning, the HSE06 gaps were within 0.1 eV of VASP's. Its effect on the slabs is untested.", "warnings": ["Spin–orbit coupling may close or invert GeTe's gap, which these edges don't allow for, so they may be out by a few tenths of an eV.", "Nothing tests how far the two crystals would react in time, or whether this interface could be grown. Other faces, endings or oxygen contents can give very different values."], "caution": "Some of these results are doubtful; see the notes after them.", "substrate": {"formula": "GeTe", "space_group": "Fm-3m", "lattice_lengths_A": [5.945, 5.945, 5.945], "face": "(100)", "cells_in_the_ending": 1, "outer_planes_before_relaxing": "GeTe, GeTe at 3.0 Å", "on_the_relaxed_bare_face": "each element's outermost atom lies at a depth of 0.0 Å for Te and 0.2 Å for Ge", "hse06_gap_eV": 0.28, "r2scan_rvv10_gap_without_spin_orbit_coupling_eV": 0.12, "spin_orbit_coupling_included": true, "bare_ionisation_energy_eV": 4.32, "bare_electron_affinity_eV": 4.04}, "film": {"formula": "Nb", "space_group": "Im-3m", "lattice_lengths_A": [3.294, 3.294, 3.294], "face": "(100)", "cells_in_the_ending": 1, "outer_planes_before_relaxing": "Nb, Nb at 1.6 Å", "note": "The lattice lengths are the unstrained crystal's, and the bare levels the strained film's.", "bare_work_function_eV": 3.61}, "fit": "8 cells of Nb(100) on 5 of GeTe(100), with [011] along [01-3], in 88.3 Å² and 136 atoms; the film is strained by +0.9% and +0.9% in the plane and −0.9% along its normal", "values": {"electron_barrier_eV": 0.43, "hole_barrier_eV": -0.15, "work_of_separation_J_per_m2": 3.44, "shortest_distance_across_A": 2.51, "interface_dipole_eV": -0.86}, "standard_errors": {"electron_barrier_eV": 0.2, "hole_barrier_eV": 0.2, "interface_dipole_eV": 0.2}, "definitions": {"electron_barrier_eV": "The substrate's conduction edge less the Fermi level.", "hole_barrier_eV": "The Fermi level less the substrate's valence edge.", "work_of_separation_J_per_m2": "The energy to part the interface into two relaxed slabs, with the film still strained.", "shortest_distance_across_A": "The shortest distance between an atom of the substrate and one of the film.", "interface_dipole_eV": "How far joining raises the film's levels against the substrate's, from where a common vacuum level puts them.", "standard_errors": "Rough allowances for tied endings, a field in a slab, charge in r²SCAN's bands or a semimetal's gap on the k-mesh. They aren't statistical, and leave out the method's own error."}, "search": ["the learned potential PET-MAD, with D3's dispersion, relaxed 32 placings, and has a work of separation of 3.51 J/m² for this one", "GeTe ends, before relaxing and in one cell of its face, in GeTe, GeTe at 3.0 Å"], "other_endings": [], "bonding": "shortest distance across 2.51 Å (Nb–Ge, the film's atom first); contacts within 1.17 times their covalent radii and 0.7 Å of both atoms' shortest: Nb–Ge 28.3 per nm² at 2.51–2.88 Å, Nb–Te 14.7 per nm² at 2.86–3.37 Å", "structure": {"cell_A": [[4.204, 8.407, 0.0], [-8.407, 4.204, 0.0], [0.0, 0.0, 46.08]], "symbols": "Ge Te Ge Te Ge Te Ge Te Ge Te Ge Te Ge Te Ge Te Ge Te Ge Te Ge Te Ge Te Ge Te Ge Te Ge Te Ge Te Ge Te Ge Te Ge Te Ge Te Ge Te Ge Te Ge Te Ge Te Ge Te Ge Te Ge Te Ge Te Ge Te Ge Te Ge Te Ge Te Ge Te Ge Te Ge Te Ge Te Ge Te Ge Te Ge Te Ge Te Nb Nb Nb Nb Nb Nb Nb Nb Nb Nb Nb Nb Nb Nb Nb Nb Nb Nb Nb Nb Nb Nb Nb Nb Nb Nb Nb Nb Nb Nb Nb Nb Nb Nb Nb Nb Nb Nb Nb Nb Nb Nb Nb Nb Nb Nb Nb Nb Nb Nb Nb Nb Nb Nb Nb Nb", "substrate_atoms": 80, "positions_from_the_learned_potential_A": [[-2.1, 6.47, 6.79], [-4.2, 4.08, 6.61], [-4.21, 4.3, 9.45], [-2.1, 6.2, 9.57], [-2.1, 6.31, 12.59], [-4.2, 4.2, 12.59], [-4.2, 4.2, 15.56], [-2.1, 6.31, 15.56], [-2.1, 6.31, 18.54], [-4.2, 4.2, 18.54], [-4.2, 4.2, 21.51], [-2.1, 6.31, 21.51], [-2.08, 6.53, 24.36], [-4.2, 4.12, 24.41], [-4.85, 3.26, 28.7], [-2.53, 5.72, 27.34], [-2.1, 10.68, 6.79], [-4.2, 8.29, 6.61], [-4.21, 8.5, 9.45], [-2.1, 10.41, 9.57], [-2.1, 10.51, 12.59], [-4.2, 8.41, 12.59], [-4.2, 8.41, 15.56], [-2.1, 10.51, 15.56], [-2.1, 10.51, 18.54], [-4.2, 8.41, 18.54], [-4.2, 8.41, 21.51], [-2.1, 10.51, 21.51], [-2.11, 10.74, 24.35], [-4.17, 8.36, 24.42], [-3.24, 7.75, 28.69], [-2.68, 10.96, 27.36], [-6.3, 6.47, 6.79], [-4.2, 12.49, 6.61], [-0.0, 0.09, 9.45], [-6.3, 6.2, 9.57], [-6.31, 6.31, 12.59], [0.0, 0.0, 12.59], [0.0, 0.0, 15.56], [-6.31, 6.31, 15.56], [-6.31, 6.31, 18.54], [0.0, 0.0, 18.54], [0.0, 0.0, 21.51], [-6.31, 6.31, 21.51], [-6.29, 6.54, 24.39], [4.16, 8.36, 24.4], [-0.93, 0.67, 28.7], [-6.29, 6.31, 28.16], [2.1, 6.47, 6.79], [0.0, 4.08, 6.61], [-0.0, 4.3, 9.45], [2.1, 6.2, 9.57], [2.1, 6.31, 12.59], [0.0, 4.2, 12.59], [0.0, 4.2, 15.56], [2.1, 6.31, 15.56], [2.1, 6.31, 18.54], [0.0, 4.2, 18.54], [0.0, 4.2, 21.51], [2.1, 6.31, 21.51], [2.06, 6.52, 24.34], [0.01, 4.19, 24.4], [0.68, 5.16, 28.7], [2.7, 5.87, 27.35], [-2.1, 2.27, 6.79], [0.0, 8.29, 6.61], [-0.0, 8.5, 9.45], [-2.1, 2.0, 9.57], [-2.1, 2.1, 12.59], [0.0, 8.41, 12.59], [0.0, 8.41, 15.56], [-2.1, 2.1, 15.56], [-2.1, 2.1, 18.54], [0.0, 8.41, 18.54], [0.0, 8.41, 21.51], [-2.1, 2.1, 21.51], [-2.08, 2.3, 24.33], [-0.0, 8.36, 24.59], [0.02, 8.41, 28.73], [-1.64, 2.7, 27.37], [2.13, 7.36, 39.47], [-1.02, 1.06, 38.02], [-3.12, 2.11, 36.37], [-1.02, 1.06, 34.72], [-3.11, 2.11, 33.11], [-1.0, 0.98, 31.49], [-2.99, 2.03, 29.82], [0.03, 3.15, 39.47], [1.08, 5.26, 38.02], [-1.02, 6.31, 36.37], [1.08, 5.26, 34.72], [-1.05, 6.31, 33.11], [0.99, 5.23, 31.49], [-1.18, 6.39, 29.82], [-5.23, 8.41, 39.47], [-4.18, 10.51, 38.02], [2.13, 7.36, 36.37], [-4.17, 10.52, 34.72], [2.13, 7.34, 33.11], [-4.19, 10.51, 31.46], [2.04, 7.21, 29.82], [-2.08, 9.46, 39.47], [-5.23, 3.16, 38.02], [-7.33, 4.21, 36.37], [-5.23, 3.16, 34.72], [-7.31, 4.21, 33.08], [-5.16, 3.2, 31.49], [-7.18, 4.16, 29.78], [-7.33, 4.2, 39.47], [-6.28, 6.31, 38.02], [0.03, 3.16, 36.37], [-6.28, 6.31, 34.72], [0.02, 3.14, 33.08], [-6.29, 6.31, 31.42], [-0.04, 3.0, 29.78], [-4.18, 5.26, 39.47], [-3.12, 7.36, 38.02], [-5.22, 8.41, 36.37], [-3.12, 7.36, 34.72], [-5.26, 8.42, 33.08], [-3.17, 7.44, 31.49], [-5.39, 8.47, 29.77], [-1.02, 6.31, 39.47], [0.03, 8.41, 38.02], [-2.07, 9.47, 36.37], [0.03, 8.41, 34.72], [-2.08, 9.49, 33.11], [0.02, 8.41, 31.54], [-2.01, 9.61, 29.82], [-3.13, 2.1, 39.47], [-2.07, 4.21, 38.02], [-4.17, 5.26, 36.37], [-2.07, 4.21, 34.72], [-4.18, 5.28, 33.08], [-2.08, 4.21, 31.46], [-4.13, 5.42, 29.77]], "relaxed_positions_A": [[-2.1, 6.47, 6.79], [-4.2, 4.08, 6.61], [-4.21, 4.3, 9.45], [-2.1, 6.2, 9.57], [-2.1, 6.31, 12.59], [-4.2, 4.2, 12.59], [-4.2, 4.2, 15.56], [-2.1, 6.31, 15.56], [-2.1, 6.31, 18.54], [-4.2, 4.2, 18.54], [-4.2, 4.2, 21.51], [-2.1, 6.31, 21.51], [-2.08, 6.52, 24.36], [-4.21, 4.18, 24.42], [-4.82, 3.27, 28.65], [-2.54, 5.75, 27.36], [-2.1, 10.68, 6.79], [-4.2, 8.29, 6.61], [-4.21, 8.5, 9.45], [-2.1, 10.41, 9.57], [-2.1, 10.51, 12.59], [-4.2, 8.41, 12.59], [-4.2, 8.41, 15.56], [-2.1, 10.51, 15.56], [-2.1, 10.51, 18.54], [-4.2, 8.41, 18.54], [-4.2, 8.41, 21.51], [-2.1, 10.51, 21.51], [-2.08, 10.71, 24.35], [-4.2, 8.38, 24.41], [-3.25, 7.78, 28.66], [-2.65, 10.96, 27.38], [-6.3, 6.47, 6.79], [-4.2, 12.49, 6.61], [-0.0, 0.09, 9.45], [-6.3, 6.2, 9.57], [-6.31, 6.31, 12.59], [0.0, 0.0, 12.59], [0.0, 0.0, 15.56], [-6.31, 6.31, 15.56], [-6.31, 6.31, 18.54], [0.0, 0.0, 18.54], [0.0, 0.0, 21.51], [-6.31, 6.31, 21.51], [-6.29, 6.5, 24.36], [4.18, 8.41, 24.42], [-0.92, 0.64, 28.66], [-6.29, 6.31, 28.14], [2.1, 6.47, 6.79], [0.0, 4.08, 6.61], [-0.0, 4.3, 9.45], [2.1, 6.2, 9.57], [2.1, 6.31, 12.59], [0.0, 4.2, 12.59], [0.0, 4.2, 15.56], [2.1, 6.31, 15.56], [2.1, 6.31, 18.54], [0.0, 4.2, 18.54], [0.0, 4.2, 21.51], [2.1, 6.31, 21.51], [2.08, 6.52, 24.35], [0.02, 4.2, 24.41], [0.64, 5.15, 28.65], [2.67, 5.86, 27.36], [-2.1, 2.27, 6.79], [0.0, 8.29, 6.61], [-0.0, 8.5, 9.45], [-2.1, 2.0, 9.57], [-2.1, 2.1, 12.59], [0.0, 8.41, 12.59], [0.0, 8.41, 15.56], [-2.1, 2.1, 15.56], [-2.1, 2.1, 18.54], [0.0, 8.41, 18.54], [0.0, 8.41, 21.51], [-2.1, 2.1, 21.51], [-2.09, 2.29, 24.34], [-0.01, 8.4, 24.62], [0.01, 8.41, 28.76], [-1.64, 2.67, 27.38], [2.12, 7.36, 39.52], [-1.03, 1.06, 38.08], [-3.13, 2.11, 36.43], [-1.03, 1.06, 34.78], [-3.12, 2.11, 33.17], [-1.01, 0.99, 31.51], [-2.99, 2.02, 29.86], [0.02, 3.15, 39.52], [1.07, 5.26, 38.08], [-1.03, 6.31, 36.43], [1.07, 5.26, 34.78], [-1.05, 6.31, 33.17], [1.0, 5.24, 31.51], [-1.18, 6.39, 29.85], [-5.24, 8.41, 39.52], [-4.19, 10.51, 38.08], [2.12, 7.36, 36.43], [-4.19, 10.52, 34.78], [2.12, 7.34, 33.17], [-4.19, 10.51, 31.49], [2.03, 7.21, 29.85], [-2.09, 9.46, 39.52], [-5.24, 3.16, 38.08], [-7.34, 4.21, 36.43], [-5.24, 3.16, 34.78], [-7.32, 4.21, 33.14], [-5.17, 3.18, 31.51], [-7.18, 4.17, 29.82], [-7.34, 4.2, 39.52], [-6.29, 6.31, 38.08], [0.02, 3.16, 36.43], [-6.29, 6.31, 34.78], [0.02, 3.14, 33.14], [-6.29, 6.31, 31.51], [-0.03, 3.0, 29.82], [-4.19, 5.26, 39.52], [-3.14, 7.36, 38.08], [-5.24, 8.42, 36.43], [-3.13, 7.36, 34.78], [-5.26, 8.41, 33.14], [-3.16, 7.43, 31.51], [-5.4, 8.46, 29.82], [-1.04, 6.31, 39.52], [0.02, 8.41, 38.08], [-2.08, 9.47, 36.43], [0.02, 8.41, 34.78], [-2.09, 9.48, 33.17], [0.01, 8.41, 31.63], [-2.01, 9.61, 29.86], [-3.14, 2.1, 39.52], [-2.08, 4.21, 38.08], [-4.18, 5.26, 36.43], [-2.08, 4.21, 34.78], [-4.19, 5.28, 33.14], [-2.09, 4.21, 31.49], [-4.15, 5.42, 29.82]], "largest_force_eV_per_A": 0.064}, "notes_on_the_results": {"warnings": ["The Fermi level has reached r²SCAN's own valence band, whose carriers hold it back, so the barriers are less sure. The edges are read just behind the relaxed atoms.", "A negative barrier's size isn't reliable, since the edges were corrected after the charge had settled, and the k-mesh misses the band's extremum. It means that there is little or no barrier, and that the other is about the gap.", "The joined cell has rearranged, moving an atom of Ge in GeTe by 1.7 Å, and another search could end elsewhere.", "The crystals have begun to react or mix, and the values include that. These atoms have lost at least half of their shortest bonds to their own crystal, and are bonded to the other: 1 Ge of GeTe (from Te to Nb)."]}, "run_times": ["structure search with the learned potential PET-MAD and D3 (136 atoms): 169 s on 16 vCPUs (AMD EPYC).", "r²SCAN+rVV10 potentials and edges of a bulk crystal in our DFT code (2 atoms): 3 s on 16 vCPUs (AMD EPYC).", "HSE06 band edges of a bulk crystal in our DFT code (2 atoms): 5 s on 16 vCPUs (AMD EPYC).", "r²SCAN+rVV10 relaxation of a slab in our DFT code, 3 runs (56 to 136 atoms): 38 to 293 s each on 16 vCPUs (AMD EPYC, Intel Xeon).", "r²SCAN+rVV10 single point of a slab in our DFT code (136 atoms): 358 s on 60 vCPUs (AMD EPYC).", "r²SCAN+rVV10 single point of a slab in our DFT code, 2 runs (56 to 80 atoms): 40 to 109 s each on 16 vCPUs (AMD EPYC)."]}